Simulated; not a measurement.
{"material": "Pm-3m SrHg(100) on P4/nmm LaSF(001)", "family": "metals on semiconductors and insulators", "design": {"substrate": "LaSF", "film": "SrHg", "fit": 1}, "method": "One abrupt interface between two stoichiometric slabs in vacuum, at 0 K, with the film strained to the substrate. Indices are on the axes of each space group's standard setting. Each crystal was relaxed beforehand in r²SCAN+rVV10 in VASP. The learned potential PET-MAD ranked its faces and endings, and with D3 chose the arrangement, and but for magnetic metals and some other magnets set the film's thinning and inner displacements and each slab's far face, which DFT holds as they are. r²SCAN+rVV10 in our DFT code (PAW, 480 eV, dipole correction) relaxed up to 6 Å on each side of the interface, and the same atoms of each slab alone, for up to three pairs of endings. The values are those of the pair with the highest work of separation less the cost of its two cuts, which is the potential's less what the bare slabs gain in DFT. Band edges are those of the unstrained bulk crystals in HSE06, plus any spin–orbit shift from r²SCAN in VASP, lined up by the atoms' potentials in each slab's middle, and followed to the interface along any field there.", "check_against_measurements": {"summary": "The barriers were compared with published measurements on 249 pairs, whatever face was measured and with a pair's two barriers related by its measured gap, and were 0.45 eV off for electrons and 0.53 for holes (root mean square), with the largest misses on wide gaps. Their differences between two substrates under one metal beat predicting none, though for electrons only narrowly without the gaps of over 5 eV, but those between two metals on one substrate didn't: they were 0.44 eV off against 0.38, though 70% of those measured at 0.2 eV or more had the right sign. The works were compared with those of 62 pairs, mostly from liquid drops on ceramics or glass and then raised by 28% (the median by which the solid metals' calculated surface energies exceed their liquids' measured surface tensions), and were 0.76 J/m² too high on average, most of all on nitrides, SiC and diamond, and their differences were worse than predicting none (1.04 against 0.54 J/m²). The dipole is unchecked. Where two metals' barriers were calculated to differ by 0.65 eV or more, the measured difference was typically a third of that, so a ranking of metals is the calculation's, and may not hold in real contacts. The 25 electron barriers that were calculated at 0.6 eV or less, with 1.5 eV or more for holes, were 0.5 eV too low on average. About a fifth of the library was added after this comparison: most of its magnets, ordered alloys and semimetals, every crystal of over 24 atoms, and those with Pr, Nd or a noble gas. Eleven electron barriers with those metals, seven of them Cr's, were then 0.77 eV off, or 0.43 without Cr on BN, which was 2.2 eV too low. Three more were stopped unfinished.", "properties": {"electron barrier": {"bar": "missed, with an error in a change of substrate of 0.63 eV, against a bar of 0.40 and 1.31 for predicting no change", "least_change_taken_as_resolved": "0.65 eV"}, "hole barrier": {"bar": "missed, with an error in a change of substrate of 0.80 eV, against a bar of 0.40 and 1.71 for predicting no change", "least_change_taken_as_resolved": "0.8 eV"}}, "failed": {"a barrier's change between two metals on one substrate": "an error of 0.44 eV, against a bar of 0.40 and 0.38 for predicting no change", "work of separation": "an error in a change of 1.04 J/m², against a bar of 0.45 and 0.54 for predicting no change"}}, "known_limit": "Against measurements of liquid metals on crystals with a gap, this method's works of separation did worse than predicting no change. They are those of ideal, clean faces, and can be many times the measured ones, above all on diamond, SiC and nitrides.", "warnings": ["Nothing tests how far the two crystals would react in time, or whether this interface could be grown. Other faces, endings or oxygen contents can give very different values."], "caution": "Some of these results are doubtful; see the notes after them.", "substrate": {"formula": "LaSF", "space_group": "P4/nmm", "lattice_lengths_A": [4.039, 4.039, 6.932], "face": "(001)", "cells_in_the_ending": 1, "outer_planes_before_relaxing": "S, La at 0.8 Å, F₂ at 2.4 Å", "on_the_relaxed_bare_face": "each element's outermost atom lies at a depth of 0.0 Å for S, 0.9 Å for La and 2.5 Å for F", "hse06_gap_eV": 2.35, "r2scan_rvv10_gap_without_spin_orbit_coupling_eV": 1.82, "spin_orbit_coupling_included": true, "bare_ionisation_energy_eV": 7.01, "bare_electron_affinity_eV": 4.66}, "film": {"formula": "SrHg", "space_group": "Pm-3m", "lattice_lengths_A": [3.949, 3.949, 3.949], "face": "(100)", "cells_in_the_ending": 1, "outer_planes_before_relaxing": "Sr, Hg at 2.0 Å", "on_the_relaxed_bare_face": "each element's outermost atom lies at a depth of 0.0 Å for Sr and 1.8 Å for Hg", "note": "The lattice lengths are the unstrained crystal's, and the bare levels the strained film's.", "bare_work_function_eV": 3.03}, "fit": "1 cell of SrHg(100) on 1 of LaSF(001), with [001] along [100], in 16.3 Å² and 24 atoms; the film is strained by +2.3% and +2.3% in the plane and −1.8% along its normal", "values": {"electron_barrier_eV": -0.45, "hole_barrier_eV": 2.8, "work_of_separation_J_per_m2": 0.92, "shortest_distance_across_A": 3.17, "interface_dipole_eV": -1.17}, "standard_errors": {"electron_barrier_eV": 0.45, "hole_barrier_eV": 0.45, "interface_dipole_eV": 0.45}, "definitions": {"electron_barrier_eV": "The substrate's conduction edge less the Fermi level.", "hole_barrier_eV": "The Fermi level less the substrate's valence edge.", "work_of_separation_J_per_m2": "The energy to part the interface into two relaxed slabs, with the film still strained.", "shortest_distance_across_A": "The shortest distance between an atom of the substrate and one of the film.", "interface_dipole_eV": "How far joining raises the film's levels against the substrate's, from where a common vacuum level puts them.", "standard_errors": "Rough allowances for tied endings, a field in a slab, charge in r²SCAN's bands or a semimetal's gap on the k-mesh. They aren't statistical, and leave out the method's own error."}, "search": ["the learned potential PET-MAD, with D3's dispersion, relaxed 32 placings of 2 pairs of endings, and has a work of separation of 1.21 J/m² for this one", "LaSF ends, before relaxing and in one cell of its face, in S, La at 0.8 Å, F₂ at 2.4 Å", "SrHg ends, before relaxing and in one cell of its face, in Sr, Hg at 2.0 Å"], "other_endings": ["in the same DFT with SrHg ending in Hg, Sr at 2.0 Å, which ranks 0.19 J/m² behind: electron barrier −0.07 eV, hole barrier 2.42 eV, dipole −0.65 eV and work of separation 0.73 J/m², with a bare work function of 3.94 eV for SrHg and Hg–S nearest across (its joined cell's furthest atom, of Hg, moved 0.45 Å; less sure, for charge in r²SCAN's own bands and a negative barrier)"], "bonding": "shortest distance across 3.17 Å (Sr–S, the film's atom first); contacts within 1.17 times their covalent radii and 0.7 Å of both atoms' shortest: Sr–S 12.3 per nm² at 3.17–3.18 Å", "structure": {"cell_A": [[4.039, 0.0, 0.0], [0.0, 4.039, 0.0], [0.0, 0.0, 44.8]], "symbols": "S La F F La S S La F F La S S La F F La S Hg Sr Hg Sr Hg Sr", "substrate_atoms": 18, "positions_from_the_learned_potential_A": [[2.02, 0.0, 6.93], [0.0, 2.01, 7.82], [0.01, 4.03, 9.44], [2.02, 2.02, 9.44], [2.02, 4.04, 11.05], [0.0, 2.02, 11.87], [2.02, 0.0, 13.97], [0.0, 2.02, 14.8], [0.0, 0.0, 16.39], [2.02, 2.02, 16.39], [2.02, 0.0, 17.98], [0.0, 2.02, 18.8], [2.02, 0.0, 20.91], [0.0, 2.02, 21.63], [0.0, 4.04, 23.41], [2.02, 2.02, 23.4], [2.02, 4.04, 24.85], [4.04, 2.02, 26.06], [2.01, 2.02, 37.87], [4.03, 0.01, 36.09], [2.01, 2.03, 34.16], [4.03, 0.01, 32.25], [2.01, 2.03, 30.33], [4.04, 0.01, 28.44]], "relaxed_positions_A": [[2.02, 0.0, 6.93], [0.0, 2.01, 7.82], [0.01, 4.03, 9.44], [2.02, 2.02, 9.44], [2.02, 4.04, 11.05], [0.0, 2.02, 11.87], [2.02, 0.0, 13.97], [0.0, 2.02, 14.8], [0.0, 0.0, 16.39], [2.02, 2.02, 16.39], [2.02, 0.0, 17.98], [0.0, 2.02, 18.8], [2.02, 0.0, 20.91], [0.0, 2.02, 21.63], [0.0, 4.04, 23.41], [2.02, 2.02, 23.39], [2.02, 4.04, 24.84], [4.04, 2.02, 26.01], [2.02, 2.02, 37.69], [4.04, -0.0, 35.91], [2.02, 2.02, 33.99], [4.04, 0.01, 32.16], [2.02, 2.02, 30.32], [4.04, 0.01, 28.46]], "largest_force_eV_per_A": 0.018}, "notes_on_the_results": {"warnings": ["The Fermi level has reached r²SCAN's own conduction band, whose carriers hold it back, so the barriers are less sure. The edges are read just behind the relaxed atoms.", "A negative barrier's size isn't reliable, since the edges were corrected after the charge had settled, and the k-mesh misses the band's extremum. It means that there is little or no barrier, and that the other is about the gap."]}, "run_times": ["structure search with the learned potential PET-MAD and D3 (24 atoms): 102 s on 16 vCPUs (AMD EPYC).", "r²SCAN+rVV10 potentials and edges of a bulk crystal in our DFT code (6 atoms): 9 s on 16 vCPUs (Intel Xeon).", "HSE06 band edges of a bulk crystal in our DFT code (6 atoms): 19 s on 16 vCPUs (Intel Xeon).", "r²SCAN+rVV10 relaxation of a slab in our DFT code, 3 runs (18 to 24 atoms): 17 to 91 s each on 16 vCPUs (AMD EPYC, Intel Xeon).", "r²SCAN+rVV10 single point of a slab in our DFT code, 3 runs (18 to 24 atoms): 22 to 64 s each on 16 vCPUs (AMD EPYC, Intel Xeon).", "r²SCAN+rVV10 relaxation of a slab in our DFT code, 2 runs (6 atoms): 18 to 120 s each on 16 vCPUs (Intel Xeon).", "r²SCAN+rVV10 single point of a slab in our DFT code, 2 runs (6 atoms): 14 to 28 s each on 16 vCPUs (Intel Xeon)."]}